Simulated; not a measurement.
{"formula": "MnFeN2", "space_group": "R3m", "property": "magnetic ordering temperature, exchange couplings and magnons", "method": {"name": "r²SCAN linear response, with a classical Monte Carlo", "program": "The DFT code and UppASD 6.0.2"}, "notes": ["The spins are turned slightly, with all the electrons free to relax, and the energy is mapped on E = −Σ J e·e over pairs of unit vectors, so a positive J favours parallel spins.", "The model leaves out anisotropy, which can hold a collinear order against a small gain.", "The Curie–Weiss temperature is much rougher than an ordering temperature, and can have the wrong sign where couplings compete.", "A coupling's neighbours are the number of such pairs that an atom of its first site has, on average.", "The remaining notes are on the crystal's structure and ground state.", "r²SCAN can give a metal moments that are too large, or that the real one lacks, and can choose the wrong order."], "caution": "Some of these results are doubtful; see the notes after them.", "structure": {"cell": {"a": 3.126, "c": 15.316}, "sites": [["Mn", "3a", 0, 0, 0], ["Fe", "3a", 0, 0, 0.4985], ["N", "3a", 0, 0, 0.1238], ["N", "3a", 0, 0, 0.6243]], "relaxed_in": "r²SCAN", "starting_structure": "a guess, made by putting other elements into another crystal's structure, and relaxing or resizing it with learned potentials"}, "values": {"neel_temperature_K": null, "mean_field_temperature_K": null, "curie_weiss_temperature_K": -1880, "model_keeps_the_order": false, "magnon_bandwidth_meV": null, "mean_spins_with_what_they_induce_μB": {"Mn": 3.01, "Fe": 3.61}, "chief_couplings": [{"pair": "Mn–Fe", "distance_Å": 3.11, "neighbours": 3, "spins": "67% opposed", "J_meV": -47.1}, {"pair": "Mn–Fe", "distance_Å": 3.15, "neighbours": 2, "spins": "opposed", "J_meV": -25.1}, {"pair": "Mn–Fe", "distance_Å": 3.15, "neighbours": 1, "spins": "parallel", "J_meV": -12.0}, {"pair": "Mn–Fe", "distance_Å": 4.41, "neighbours": 2, "spins": "parallel", "J_meV": -11.8}, {"pair": "Mn–Fe", "distance_Å": 4.41, "neighbours": 1, "spins": "parallel", "J_meV": -3.6}, {"pair": "Mn–Fe", "distance_Å": 4.43, "neighbours": 2, "spins": "parallel", "J_meV": -14.9}, {"pair": "Mn–Fe", "distance_Å": 4.43, "neighbours": 1, "spins": "parallel", "J_meV": 3.1}, {"pair": "Mn–Mn", "distance_Å": 3.13, "neighbours": 2, "spins": "parallel", "J_meV": 43.4}, {"pair": "Mn–Mn", "distance_Å": 3.13, "neighbours": 4, "spins": "opposed", "J_meV": 10.0}, {"pair": "Fe–Fe", "distance_Å": 3.13, "neighbours": 6, "spins": "67% opposed", "J_meV": -75.1}]}, "ground_state": {"method": "r²SCAN", "program": "dft", "energy_above_hull_meV_per_atom": 73, "magnetic_order": "antiferromagnetic"}, "notes_on_the_results": {"notes": ["In this calculation it is a metal.", "All of one atom's couplings add up to: Mn +194, Fe +278 meV. In such a sum each counts as positive where it favours this order. The model fades them out between 12 and 24 Å, and each sum is of the faded ones, though the chief couplings are given whole. Couplings that aren't listed change these sums markedly. Pairs that the crystal's symmetry relates have different couplings in this order, which no Heisenberg model on a rigid lattice would give. One cause may be that the order strains the cell, so that the pairs' lengths differ from those listed by up to 0.13 Å. The couplings are therefore averaged, and then add up to: Mn −28.1, Fe +190 meV. In the model, parallel spins lie 261 meV per spin above this order, with the structure held.", "Cooled in UppASD, the model ends in a spiral or canted state, 71 meV per spin below this order. That gain is 63.7% of the cooled state's energy. In that state the Fe–Fe pairs at 3.13 Å that are opposed in this order have a mean cosine of −0.31, and the Mn–Mn pairs at 3.13 Å that are opposed in this order have a mean cosine of +1.00. That is for the averaged couplings. With those that were calculated, a small turn lowers this order's energy.", "In a classical Monte Carlo (UppASD) the cooled state orders at 596 K, against 879 K in mean field. Since that state isn't the collinear order that was calculated, neither of its temperatures is given as a value. Couplings from small turns may not hold so far from the calculated order, so they suggest only that turning some spins would lower it.", "The response is on a k-mesh of 1,024 points, with a smearing of 0.1 eV.", "A metal's distant couplings converge slowly. In our test on 142 metals of up to 16 atoms, by the force theorem, a k-mesh 1.5 times as fine, with the couplings faded out by 36 Å, changed the mean-field temperature by a median 1%. It changed those stiffnesses and magnon speeds that we would give as values by a median 3%, and one in ten by over 14%, and it reversed the order's stability against small turns in 9 of the metals.", "The remaining notes are on the crystal's structure and ground state.", "In its magnetic order, a distortion strains the crystal by up to 1.9% and shifts atoms by up to 0.03 Å, which is averaged out in the structure that is given."]}, "run_times": {"this_property": ["r²SCAN single point (8 atoms, 168 k-points, spin-polarised, light settings): 10 s on 4 vCPUs (AMD EPYC).", "r²SCAN single point with exchange couplings (8 atoms, 1,024 k-points, spin-polarised): 11 min on 16 vCPUs (Intel Xeon).", "UppASD, classical Heisenberg Monte Carlo temperature scan with the model's ground state (4 spins and 5,396 couplings per cell, supercells of some thousands of spins): 17 min on 4 vCPUs (Intel Xeon).", "Together these used 4.0 vCPU-hours."]}}